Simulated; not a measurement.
{"material": "Pnma TiB(001) on F-43m ThNiSn(110)", "family": "metals on semiconductors and insulators", "design": {"substrate": "ThNiSn", "film": "TiB", "fit": 1}, "method": "One abrupt interface between two stoichiometric slabs in vacuum, at 0 K, with the film strained to the substrate. Indices are on the axes of each space group's standard setting. Each crystal was relaxed beforehand in r²SCAN+rVV10 in VASP. The learned potential PET-MAD ranked its faces and endings, and with D3 chose the arrangement, and but for magnetic metals and some other magnets set the film's thinning and inner displacements and each slab's far face, which DFT holds as they are. r²SCAN+rVV10 in our DFT code (PAW, 480 eV, dipole correction) relaxed up to 6 Å on each side of the interface, and the same atoms of each slab alone, for up to three pairs of endings. The values are those of the pair with the highest work of separation less the cost of its two cuts, which is the potential's less what the bare slabs gain in DFT. Band edges are those of the unstrained bulk crystals in HSE06, plus any spin–orbit shift from r²SCAN in VASP, lined up by the atoms' potentials in each slab's middle, and followed to the interface along any field there.", "check_against_measurements": {"summary": "The barriers were compared with published measurements on 249 pairs, whatever face was measured and with a pair's two barriers related by its measured gap, and were 0.45 eV off for electrons and 0.53 for holes (root mean square), with the largest misses on wide gaps. Their differences between two substrates under one metal beat predicting none, though for electrons only narrowly without the gaps of over 5 eV, but those between two metals on one substrate didn't: they were 0.44 eV off against 0.38, though 70% of those measured at 0.2 eV or more had the right sign. The works were compared with those of 62 pairs, mostly from liquid drops on ceramics or glass and then raised by 28% (the median by which the solid metals' calculated surface energies exceed their liquids' measured surface tensions), and were 0.76 J/m² too high on average, most of all on nitrides, SiC and diamond, and their differences were worse than predicting none (1.04 against 0.54 J/m²). The dipole is unchecked. Where two metals' barriers were calculated to differ by 0.65 eV or more, the measured difference was typically a third of that, so a ranking of metals is the calculation's, and may not hold in real contacts. The 25 electron barriers that were calculated at 0.6 eV or less, with 1.5 eV or more for holes, were 0.5 eV too low on average. About a fifth of the library was added after this comparison: most of its magnets, ordered alloys and semimetals, every crystal of over 24 atoms, and those with Pr, Nd or a noble gas. Eleven electron barriers with those metals, seven of them Cr's, were then 0.77 eV off, or 0.43 without Cr on BN, which was 2.2 eV too low. Three more were stopped unfinished.", "properties": {"electron barrier": {"bar": "missed, with an error in a change of substrate of 0.63 eV, against a bar of 0.40 and 1.31 for predicting no change", "least_change_taken_as_resolved": "0.65 eV"}, "hole barrier": {"bar": "missed, with an error in a change of substrate of 0.80 eV, against a bar of 0.40 and 1.71 for predicting no change", "least_change_taken_as_resolved": "0.8 eV"}}, "failed": {"a barrier's change between two metals on one substrate": "an error of 0.44 eV, against a bar of 0.40 and 0.38 for predicting no change", "work of separation": "an error in a change of 1.04 J/m², against a bar of 0.45 and 0.54 for predicting no change"}}, "known_limit": "Against measurements of liquid metals on crystals with a gap, this method's works of separation did worse than predicting no change. They are those of ideal, clean faces, and can be many times the measured ones, above all on diamond, SiC and nitrides. Our DFT code often warns that a k-mesh, which is shifted off Γ, lacks the crystal's symmetry. For 107 bulk crystals with that warning, the HSE06 gaps were within 0.1 eV of VASP's. Its effect on the slabs is untested.", "warnings": ["Nothing tests whether the two crystals would react, or whether this interface could be grown. Other faces, endings or oxygen contents can give very different values."], "caution": "Some of these results are doubtful; see the notes after them.", "substrate": {"formula": "ThNiSn", "space_group": "F-43m", "lattice_lengths_A": [6.542, 6.542, 6.542], "face": "(110)", "cells_in_the_ending": 1, "outer_planes_before_relaxing": "ThNiSn, ThNiSn at 2.3 Å", "hse06_gap_eV": 0.23, "r2scan_rvv10_gap_without_spin_orbit_coupling_eV": 0.43, "spin_orbit_coupling_included": true, "bare_ionisation_energy_eV": 3.74, "bare_electron_affinity_eV": 3.51}, "film": {"formula": "TiB", "space_group": "Pnma", "lattice_lengths_A": [6.101, 3.047, 4.554], "face": "(001)", "cells_in_the_ending": 1, "outer_planes_before_relaxing": "TiB, TiB at 1.1 Å, TiB at 2.3 Å", "note": "The lattice lengths are the unstrained crystal's, and the bare levels the strained film's.", "bare_work_function_eV": 3.7}, "fit": "5 cells of TiB(001) on 3 of ThNiSn(110), with [1-10] along [001], in 90.8 Å² and 210 atoms; the film is strained by +1.8% and −4.1% in the plane and +0.9% along its normal", "values": {"electron_barrier_eV": -0.05, "hole_barrier_eV": 0.28, "work_of_separation_J_per_m2": 2.97, "shortest_distance_across_A": 2.13, "interface_dipole_eV": 0.23}, "standard_errors": {}, "definitions": {"electron_barrier_eV": "The substrate's conduction edge less the Fermi level.", "hole_barrier_eV": "The Fermi level less the substrate's valence edge.", "work_of_separation_J_per_m2": "The energy to part the interface into two relaxed slabs, with the film still strained.", "shortest_distance_across_A": "The shortest distance between an atom of the substrate and one of the film.", "interface_dipole_eV": "How far joining raises the film's levels against the substrate's, from where a common vacuum level puts them."}, "search": ["the learned potential PET-MAD, with D3's dispersion, relaxed 48 placings of 3 pairs of endings, and has a work of separation of 3.18 J/m² for this one", "ThNiSn ends, before relaxing and in one cell of its face, in ThNiSn, ThNiSn at 2.3 Å", "TiB ends, before relaxing and in one cell of its face, in TiB, TiB at 1.1 Å, TiB at 2.3 Å"], "other_endings": ["in the same DFT with TiB ending in B, TiB at 1.0 Å, TiB at 2.2 Å, which ranks 0.19 J/m² behind: electron barrier −0.03 eV, hole barrier 0.26 eV, dipole +0.45 eV and work of separation 2.97 J/m² (its joined cell's furthest atom, of B, moved 1.56 Å; less sure, for a negative barrier, states deep in a bare slab's gap and a rearranged joined cell)", "in the same DFT with TiB ending in TiB, TiB at 1.3 Å, TiB at 2.3 Å, which ranks 0.20 J/m² behind: electron barrier −0.03 eV, hole barrier 0.26 eV, dipole +0.06 eV and work of separation 2.68 J/m² (its joined cell's furthest atom, of Ni, moved 1.45 Å; less sure, for a negative barrier, states deep in a bare slab's gap and a rearranged joined cell)"], "bonding": "shortest distance across 2.13 Å (B–Ni, the film's atom first); contacts within 1.17 times their covalent radii and 0.7 Å of both atoms' shortest: B–Ni 4.4 per nm² at 2.13–2.24 Å, Ti–Ni 5.5 per nm² at 2.49–2.72 Å, B–Sn 1.1 per nm² at 2.50 Å, B–Th 7.7 per nm² at 2.56–3.26 Å, Ti–Sn 8.8 per nm² at 2.68–3.26 Å, Ti–Th 5.5 per nm² at 2.84–3.52 Å", "structure": {"cell_A": [[0.0, 6.542, 0.0], [-13.878, 0.0, 0.0], [0.0, 0.0, 50.4]], "symbols": "Th Ni Sn Th Ni Sn Th Ni Sn Th Ni Sn Th Ni Sn Th Ni Sn Th Ni Sn Th Ni Sn Th Ni Sn Th Ni Sn Th Ni Sn Th Ni Sn Th Ni Sn Th Ni Sn Th Ni Sn Th Ni Sn Th Ni Sn Th Ni Sn Th Ni Sn Th Ni Sn Th Ni Sn Th Ni Sn Th Ni Sn Th Ni Sn Th Ni Sn Th Ni Sn Th Ni Sn Th Ni Sn Th Ni Sn Th Ni Sn Ti B B Ti Ti B B Ti Ti B B Ti Ti B B Ti Ti B B Ti Ti B B Ti Ti B B Ti Ti B B Ti Ti B B Ti Ti B B Ti Ti B B Ti Ti B B Ti Ti B B Ti Ti B B Ti Ti B B Ti Ti B B Ti Ti B B Ti Ti B B Ti Ti B B Ti Ti B B Ti Ti B B Ti Ti B B Ti Ti B B Ti Ti B B Ti Ti B B Ti Ti B B Ti Ti B B Ti Ti B B Ti Ti B B Ti Ti B B Ti", "substrate_atoms": 90, "positions_from_the_learned_potential_A": [[-6.94, 3.35, 7.64], [-9.26, 1.61, 7.78], [-6.95, 0.12, 7.52], [-9.25, 0.03, 9.85], [-6.94, 4.89, 9.87], [-4.63, 3.31, 9.89], [-6.94, 3.27, 12.2], [-4.63, 1.64, 12.2], [-6.94, 0.0, 12.2], [-9.25, 6.54, 14.51], [-6.94, 4.91, 14.51], [-9.25, 3.27, 14.51], [-6.94, 3.27, 16.82], [-9.25, 1.64, 16.82], [-6.94, 0.0, 16.82], [-9.25, 0.0, 19.14], [-6.94, 4.91, 19.14], [-9.25, 3.27, 19.14], [-6.94, 3.27, 21.45], [-9.25, 1.64, 21.45], [-6.94, 0.0, 21.45], [-9.25, 0.0, 23.76], [-6.94, 4.91, 23.76], [-9.25, 3.27, 23.76], [-7.03, 3.38, 26.0], [-9.32, 1.63, 25.88], [-6.87, 0.12, 25.99], [-8.95, 0.47, 28.39], [-6.83, 5.26, 28.26], [-9.17, 3.89, 28.29], [-2.32, 3.35, 7.64], [-4.63, 1.61, 7.78], [-2.32, 0.12, 7.52], [-4.63, 0.03, 9.85], [-2.32, 4.89, 9.87], [-13.88, 3.31, 9.89], [-2.31, 3.27, 12.2], [-0.0, 1.64, 12.2], [-2.31, 0.0, 12.2], [-4.63, 6.54, 14.51], [-2.31, 4.91, 14.51], [-4.63, 3.27, 14.51], [-2.31, 3.27, 16.82], [-4.63, 1.64, 16.82], [-2.31, 0.0, 16.82], [-4.63, 0.0, 19.14], [-2.31, 4.91, 19.14], [-4.63, 3.27, 19.14], [-2.31, 3.27, 21.45], [-4.63, 1.64, 21.45], [-2.31, 0.0, 21.45], [-4.63, 0.0, 23.76], [-2.31, 4.91, 23.76], [-4.63, 3.27, 23.76], [-2.31, 3.32, 26.02], [-4.63, 1.77, 26.05], [-2.31, 0.04, 26.18], [-4.84, 0.63, 28.53], [-2.53, 5.1, 28.43], [-4.74, 3.75, 28.09], [-11.57, 3.35, 7.64], [-0.0, 1.61, 7.78], [-11.57, 0.12, 7.52], [-0.0, 0.03, 9.85], [-11.57, 4.89, 9.87], [-9.25, 3.31, 9.89], [-11.57, 3.27, 12.2], [-9.25, 1.64, 12.2], [-11.57, 0.0, 12.2], [0.0, 6.54, 14.51], [-11.57, 4.91, 14.51], [0.0, 3.27, 14.51], [-11.57, 3.27, 16.82], [0.0, 1.64, 16.82], [-11.57, 0.0, 16.82], [0.0, 0.0, 19.14], [-11.57, 4.91, 19.14], [0.0, 3.27, 19.14], [-11.57, 3.27, 21.45], [0.0, 1.64, 21.45], [-11.57, 0.0, 21.45], [0.0, 0.0, 23.76], [-11.57, 4.91, 23.76], [0.0, 3.27, 23.76], [-11.53, 3.21, 26.21], [-13.79, 1.59, 26.02], [-11.57, 6.51, 26.17], [-13.81, 4.84, 28.21], [-11.24, 5.17, 29.44], [-0.79, 1.74, 28.46], [-8.32, 6.31, 42.88], [-6.23, 5.57, 42.61], [-10.18, 3.2, 41.94], [-8.0, 2.34, 41.73], [-6.61, 6.26, 40.54], [-8.8, 0.6, 40.47], [-7.58, 1.57, 39.56], [-9.78, 2.46, 39.44], [-8.39, 6.37, 38.28], [-6.19, 5.49, 38.16], [-10.18, 3.21, 37.27], [-7.98, 2.32, 37.15], [-6.6, 6.25, 35.99], [-8.8, 0.59, 35.87], [-7.57, 1.56, 34.97], [-9.77, 2.45, 34.86], [-8.38, 6.37, 33.7], [-6.19, 5.48, 33.57], [-10.19, 3.22, 32.7], [-7.98, 2.32, 32.58], [-6.61, 6.21, 31.36], [-8.81, 0.57, 31.27], [-7.59, 1.54, 30.51], [-9.83, 2.45, 30.44], [-11.1, 5.0, 42.88], [-9.01, 4.26, 42.61], [-12.96, 1.89, 41.94], [-10.77, 1.04, 41.73], [-9.38, 4.95, 40.54], [-11.57, 5.83, 40.47], [-10.35, 0.26, 39.56], [-12.55, 1.15, 39.44], [-11.16, 5.07, 38.28], [-8.96, 4.18, 38.16], [-12.96, 1.9, 37.27], [-10.76, 1.02, 37.15], [-9.37, 4.94, 35.99], [-11.57, 5.82, 35.87], [-10.34, 0.26, 34.98], [-12.55, 1.14, 34.86], [-11.16, 5.07, 33.71], [-8.96, 4.18, 33.58], [-12.96, 1.91, 32.69], [-10.77, 1.03, 32.62], [-9.37, 4.93, 31.39], [-11.59, 5.85, 31.38], [-10.38, 0.26, 30.55], [-12.45, 1.1, 30.17], [-13.87, 3.69, 42.88], [-11.78, 2.95, 42.61], [-1.86, 0.58, 41.94], [-13.55, 6.27, 41.73], [-12.16, 3.65, 40.54], [-0.47, 4.53, 40.47], [-13.13, 5.5, 39.56], [-1.45, 6.38, 39.44], [-0.06, 3.76, 38.28], [-11.74, 2.87, 38.16], [-1.86, 0.59, 37.27], [-13.54, 6.25, 37.15], [-12.15, 3.63, 35.99], [-0.47, 4.51, 35.87], [-13.13, 5.49, 34.98], [-1.44, 6.37, 34.86], [-0.07, 3.76, 33.7], [-11.75, 2.88, 33.6], [-1.85, 0.61, 32.7], [-13.54, 6.27, 32.61], [-12.17, 3.63, 31.43], [-0.47, 4.54, 31.23], [-13.1, 5.53, 30.55], [-1.46, 6.38, 30.37], [-2.77, 2.38, 42.88], [-0.68, 1.65, 42.61], [-4.63, 5.81, 41.94], [-2.45, 4.96, 41.73], [-1.06, 2.34, 40.54], [-3.25, 3.22, 40.47], [-2.03, 4.19, 39.56], [-4.23, 5.07, 39.44], [-2.84, 2.45, 38.28], [-0.63, 1.57, 38.16], [-4.63, 5.82, 37.27], [-2.43, 4.94, 37.15], [-1.04, 2.32, 35.99], [-3.24, 3.21, 35.87], [-2.02, 4.18, 34.98], [-4.22, 5.06, 34.86], [-2.83, 2.46, 33.7], [-0.63, 1.58, 33.59], [-4.63, 5.82, 32.71], [-2.42, 4.95, 32.59], [-1.02, 2.35, 31.37], [-3.21, 3.2, 31.26], [-2.01, 4.22, 30.42], [-4.14, 5.04, 30.42], [-5.55, 1.07, 42.88], [-3.46, 0.34, 42.61], [-7.41, 4.51, 41.94], [-5.22, 3.65, 41.73], [-3.83, 1.03, 40.54], [-6.02, 1.91, 40.47], [-4.8, 2.88, 39.56], [-7.0, 3.76, 39.44], [-5.61, 1.14, 38.28], [-3.41, 0.26, 38.16], [-7.41, 4.51, 37.27], [-5.21, 3.63, 37.15], [-3.82, 1.01, 35.99], [-6.02, 1.9, 35.87], [-4.8, 2.87, 34.97], [-7.0, 3.75, 34.84], [-5.62, 1.14, 33.7], [-3.41, 0.26, 33.62], [-7.41, 4.51, 32.66], [-5.22, 3.63, 32.54], [-3.81, 1.02, 31.5], [-6.0, 1.85, 31.21], [-4.75, 2.81, 30.44], [-6.93, 3.64, 30.15]], "relaxed_positions_A": [[-6.94, 3.35, 7.64], [-9.26, 1.61, 7.78], [-6.95, 0.12, 7.52], [-9.25, 0.03, 9.85], [-6.94, 4.89, 9.87], [-4.63, 3.31, 9.89], [-6.94, 3.27, 12.2], [-4.63, 1.64, 12.2], [-6.94, 0.0, 12.2], [-9.25, 6.54, 14.51], [-6.94, 4.91, 14.51], [-9.25, 3.27, 14.51], [-6.94, 3.27, 16.82], [-9.25, 1.64, 16.82], [-6.94, 0.0, 16.82], [-9.25, 0.0, 19.14], [-6.94, 4.91, 19.14], [-9.25, 3.27, 19.14], [-6.94, 3.27, 21.45], [-9.25, 1.64, 21.45], [-6.94, 0.0, 21.45], [-9.25, 0.0, 23.76], [-6.94, 4.91, 23.76], [-9.25, 3.27, 23.76], [-7.03, 3.34, 26.01], [-9.3, 1.62, 25.84], [-6.87, 0.07, 26.01], [-8.92, 0.47, 28.44], [-6.81, 5.23, 28.28], [-9.18, 3.9, 28.31], [-2.32, 3.35, 7.64], [-4.63, 1.61, 7.78], [-2.32, 0.12, 7.52], [-4.63, 0.03, 9.85], [-2.32, 4.89, 9.87], [-13.88, 3.31, 9.89], [-2.31, 3.27, 12.2], [0.0, 1.64, 12.2], [-2.31, 0.0, 12.2], [-4.63, 6.54, 14.51], [-2.31, 4.91, 14.51], [-4.63, 3.27, 14.51], [-2.31, 3.27, 16.82], [-4.63, 1.64, 16.82], [-2.31, 0.0, 16.82], [-4.63, 0.0, 19.14], [-2.31, 4.91, 19.14], [-4.63, 3.27, 19.14], [-2.31, 3.27, 21.45], [-4.63, 1.64, 21.45], [-2.31, 0.0, 21.45], [-4.63, 0.0, 23.76], [-2.31, 4.91, 23.76], [-4.63, 3.27, 23.76], [-2.33, 3.26, 26.02], [-4.66, 1.74, 26.02], [-2.3, -0.01, 26.18], [-4.75, 0.53, 28.53], [-2.57, 5.03, 28.41], [-4.76, 3.66, 28.12], [-11.57, 3.35, 7.64], [-0.0, 1.61, 7.78], [-11.57, 0.12, 7.52], [-0.0, 0.03, 9.85], [-11.57, 4.89, 9.87], [-9.25, 3.31, 9.89], [-11.57, 3.27, 12.2], [-9.25, 1.64, 12.2], [-11.57, 0.0, 12.2], [0.0, 6.54, 14.51], [-11.57, 4.91, 14.51], [0.0, 3.27, 14.51], [-11.57, 3.27, 16.82], [0.0, 1.64, 16.82], [-11.57, 0.0, 16.82], [0.0, 0.0, 19.14], [-11.57, 4.91, 19.14], [0.0, 3.27, 19.14], [-11.57, 3.27, 21.45], [0.0, 1.64, 21.45], [-11.57, 0.0, 21.45], [0.0, 0.0, 23.76], [-11.57, 4.91, 23.76], [0.0, 3.27, 23.76], [-11.52, 3.27, 26.17], [-13.84, 1.59, 26.03], [-11.57, 6.58, 26.16], [-13.78, 5.0, 28.16], [-11.22, 5.16, 29.45], [-0.69, 1.91, 28.56], [-8.32, 6.28, 42.92], [-6.22, 5.54, 42.65], [-10.18, 3.17, 41.98], [-7.99, 2.32, 41.76], [-6.6, 6.23, 40.57], [-8.79, 0.57, 40.51], [-7.57, 1.54, 39.6], [-9.77, 2.43, 39.47], [-8.38, 6.34, 38.32], [-6.18, 5.46, 38.2], [-10.18, 3.18, 37.31], [-7.98, 2.29, 37.19], [-6.59, 6.22, 36.03], [-8.79, 0.56, 35.91], [-7.57, 1.53, 35.01], [-9.77, 2.42, 34.89], [-8.36, 6.34, 33.73], [-6.18, 5.45, 33.59], [-10.19, 3.19, 32.72], [-7.98, 2.3, 32.63], [-6.59, 6.2, 31.4], [-8.8, 0.56, 31.33], [-7.6, 1.53, 30.56], [-9.83, 2.44, 30.46], [-11.09, 4.97, 42.92], [-9.0, 4.23, 42.65], [-12.95, 1.86, 41.98], [-10.77, 1.01, 41.76], [-9.38, 4.92, 40.57], [-11.57, 5.8, 40.51], [-10.35, 0.23, 39.6], [-12.55, 1.12, 39.47], [-11.16, 5.04, 38.32], [-8.96, 4.15, 38.2], [-12.95, 1.87, 37.31], [-10.75, 0.99, 37.19], [-9.37, 4.91, 36.03], [-11.57, 5.79, 35.91], [-10.34, 0.23, 35.01], [-12.54, 1.11, 34.89], [-11.16, 5.04, 33.73], [-8.96, 4.16, 33.6], [-12.96, 1.87, 32.71], [-10.76, 1.0, 32.65], [-9.35, 4.9, 31.41], [-11.58, 5.82, 31.44], [-10.37, 0.23, 30.58], [-12.44, 1.05, 30.22], [-13.87, 3.66, 42.92], [-11.78, 2.92, 42.65], [-1.85, 0.55, 41.98], [-13.54, 6.24, 41.76], [-12.15, 3.62, 40.57], [-0.47, 4.5, 40.51], [-13.12, 5.47, 39.6], [-1.45, 6.35, 39.47], [-0.05, 3.73, 38.32], [-11.73, 2.84, 38.2], [-1.85, 0.56, 37.31], [-13.53, 6.22, 37.19], [-12.14, 3.6, 36.03], [-0.46, 4.48, 35.91], [-13.12, 5.46, 35.02], [-1.44, 6.34, 34.89], [-0.06, 3.73, 33.73], [-11.74, 2.86, 33.62], [-1.84, 0.57, 32.72], [-13.54, 6.23, 32.63], [-12.18, 3.6, 31.45], [-0.47, 4.52, 31.23], [-13.1, 5.51, 30.57], [-1.45, 6.39, 30.37], [-2.77, 2.35, 42.92], [-0.67, 1.62, 42.65], [-4.63, 5.78, 41.98], [-2.44, 4.93, 41.76], [-1.05, 2.31, 40.57], [-3.24, 3.19, 40.51], [-2.02, 4.16, 39.6], [-4.22, 5.04, 39.47], [-2.83, 2.42, 38.32], [-0.63, 1.54, 38.2], [-4.63, 5.79, 37.31], [-2.43, 4.91, 37.19], [-1.04, 2.29, 36.03], [-3.24, 3.18, 35.91], [-2.02, 4.15, 35.01], [-4.22, 5.03, 34.9], [-2.82, 2.42, 33.72], [-0.63, 1.54, 33.61], [-4.63, 5.79, 32.73], [-2.42, 4.91, 32.61], [-1.03, 2.34, 31.43], [-3.22, 3.17, 31.27], [-2.02, 4.2, 30.43], [-4.15, 5.03, 30.41], [-5.54, 1.04, 42.92], [-3.45, 0.31, 42.65], [-7.4, 4.48, 41.98], [-5.22, 3.62, 41.76], [-3.83, 1.0, 40.57], [-6.02, 1.88, 40.51], [-4.8, 2.85, 39.6], [-7.0, 3.73, 39.47], [-5.6, 1.11, 38.32], [-3.4, 0.23, 38.2], [-7.4, 4.48, 37.31], [-5.2, 3.6, 37.19], [-3.81, 0.99, 36.03], [-6.01, 1.87, 35.91], [-4.79, 2.85, 35.01], [-6.99, 3.73, 34.88], [-5.61, 1.11, 33.73], [-3.4, 0.22, 33.64], [-7.39, 4.48, 32.68], [-5.21, 3.6, 32.57], [-3.82, 0.99, 31.53], [-6.0, 1.83, 31.24], [-4.75, 2.79, 30.47], [-6.95, 3.62, 30.17]], "largest_force_eV_per_A": 0.048}, "notes_on_the_results": {"warnings": ["Alone, the slab of ThNiSn has states deep in its gap, as a face that isn't fully reconstructed does. Its bare levels, the dipole and the work may therefore be far from a real surface's.", "A negative barrier's size isn't reliable, since the edges were corrected after the charge had settled, and the k-mesh misses the band's extremum. It means that there is little or no barrier, and that the other is about the gap.", "The joined cell has rearranged, moving an atom of Th in ThNiSn by 1.6 Å, and another search could end elsewhere."]}, "run_times": ["structure search with the learned potential PET-MAD and D3 (210 atoms): 521 s on 16 vCPUs (AMD EPYC).", "r²SCAN+rVV10 potentials and edges of a bulk crystal in our DFT code (3 atoms): 6 s on 16 vCPUs (AMD EPYC).", "HSE06 band edges of a bulk crystal in our DFT code (3 atoms): 14 s on 16 vCPUs (AMD EPYC).", "r²SCAN+rVV10 relaxation of a slab in our DFT code, 7 runs (90 to 210 atoms): 120 to 3,102 s each on 16 vCPUs (AMD EPYC, Intel Xeon).", "r²SCAN+rVV10 single point of a slab in our DFT code, 3 runs (210 atoms): 323 to 687 s each on 60 vCPUs (AMD EPYC).", "r²SCAN+rVV10 single point of a slab in our DFT code, 4 runs (90 to 120 atoms): 64 to 273 s each on 16 vCPUs (AMD EPYC, Intel Xeon)."]}